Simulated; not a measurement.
{"material": "Pm-3m ThRh₃(100) on I4mm BaSrTi₂O₆(110) [perovskite (100)]", "family": "metals on semiconductors and insulators", "design": {"substrate": "BaSrTi2O6", "film": "ThRh3", "fit": 1}, "method": "One abrupt interface between two stoichiometric slabs in vacuum, at 0 K, with the film strained to the substrate. Indices are on the axes of each space group's standard setting. Each crystal was relaxed beforehand in r²SCAN+rVV10 in VASP. The learned potential PET-MAD ranked its faces and endings, and with D3 chose the arrangement, and but for magnetic metals and some other magnets set the film's thinning and inner displacements and each slab's far face, which DFT holds as they are. r²SCAN+rVV10 in our DFT code (PAW, 480 eV, dipole correction) relaxed up to 6 Å on each side of the interface, and the same atoms of each slab alone, for up to three pairs of endings. The values are those of the pair with the highest work of separation less the cost of its two cuts, which is the potential's less what the bare slabs gain in DFT. Band edges are those of the unstrained bulk crystals in HSE06, plus any spin–orbit shift from r²SCAN in VASP, lined up by the atoms' potentials in each slab's middle, and followed to the interface along any field there.", "check_against_measurements": {"summary": "The barriers were compared with published measurements on 249 pairs, whatever face was measured and with a pair's two barriers related by its measured gap, and were 0.45 eV off for electrons and 0.53 for holes (root mean square), with the largest misses on wide gaps. Their differences between two substrates under one metal beat predicting none, though for electrons only narrowly without the gaps of over 5 eV, but those between two metals on one substrate didn't: they were 0.44 eV off against 0.38, though 70% of those measured at 0.2 eV or more had the right sign. The works were compared with those of 62 pairs, mostly from liquid drops on ceramics or glass and then raised by 28% (the median by which the solid metals' calculated surface energies exceed their liquids' measured surface tensions), and were 0.76 J/m² too high on average, most of all on nitrides, SiC and diamond, and their differences were worse than predicting none (1.04 against 0.54 J/m²). The dipole is unchecked. Where two metals' barriers were calculated to differ by 0.65 eV or more, the measured difference was typically a third of that, so a ranking of metals is the calculation's, and may not hold in real contacts. The 25 electron barriers that were calculated at 0.6 eV or less, with 1.5 eV or more for holes, were 0.5 eV too low on average. About a fifth of the library was added after this comparison: most of its magnets, ordered alloys and semimetals, every crystal of over 24 atoms, and those with Pr, Nd or a noble gas. Eleven electron barriers with those metals, seven of them Cr's, were then 0.77 eV off, or 0.43 without Cr on BN, which was 2.2 eV too low. Three more were stopped unfinished.", "properties": {"electron barrier": {"bar": "missed, with an error in a change of substrate of 0.63 eV, against a bar of 0.40 and 1.31 for predicting no change", "least_change_taken_as_resolved": "0.65 eV"}, "hole barrier": {"bar": "missed, with an error in a change of substrate of 0.80 eV, against a bar of 0.40 and 1.71 for predicting no change", "least_change_taken_as_resolved": "0.8 eV"}}, "failed": {"a barrier's change between two metals on one substrate": "an error of 0.44 eV, against a bar of 0.40 and 0.38 for predicting no change", "work of separation": "an error in a change of 1.04 J/m², against a bar of 0.45 and 0.54 for predicting no change"}}, "known_limit": "Against measurements of liquid metals on crystals with a gap, this method's works of separation did worse than predicting no change. They are those of ideal, clean faces, and can be many times the measured ones, above all on diamond, SiC and nitrides. Our DFT code often warns that a k-mesh, which is shifted off Γ, lacks the crystal's symmetry. For 107 bulk crystals with that warning, the HSE06 gaps were within 0.1 eV of VASP's. Its effect on the slabs is untested.", "warnings": ["BaSrTi₂O₆ is a small ordered cell, which stands for a crystal whose mixed atoms are usually disordered. Its gap and band edges may differ from a random one's by a few tenths of an eV.", "Nothing tests how far the two crystals would react in time, or whether this interface could be grown. Other faces, endings or oxygen contents can give very different values."], "caution": "Some of these results are doubtful; see the notes after them.", "substrate": {"formula": "BaSrTi2O6", "space_group": "I4mm", "lattice_lengths_A": [5.577, 5.577, 7.928], "face": "(110)", "cells_in_the_ending": 1, "outer_planes_before_relaxing": "Ti₂O₄, BaSrO₂ at 2.0 Å", "on_the_relaxed_bare_face": "each element's outermost atom lies at a depth of 0.0 Å for O, 0.1 Å for Ti, 1.8 Å for Sr and 1.9 Å for Ba", "hse06_gap_eV": 3.31, "r2scan_rvv10_gap_without_spin_orbit_coupling_eV": 2.23, "spin_orbit_coupling_included": true, "bare_ionisation_energy_eV": 7.31, "bare_electron_affinity_eV": 4.0}, "film": {"formula": "ThRh3", "space_group": "Pm-3m", "lattice_lengths_A": [4.095, 4.095, 4.095], "face": "(100)", "cells_in_the_ending": 1, "outer_planes_before_relaxing": "ThRh, Rh₂ at 2.0 Å", "on_the_relaxed_bare_face": "each element's outermost atom lies at a depth of 0.0 Å for Th and 0.3 Å for Rh", "note": "The lattice lengths are the unstrained crystal's, and the bare levels the strained film's.", "bare_work_function_eV": 3.38}, "fit": "2 cells of ThRh₃(100) on 1 of BaSrTi₂O₆(110), with [01-1] along [1-11], in 31.3 Å² and 74 atoms; the film is strained by −3.2% and −3.7% in the plane and +3.5% along its normal", "values": {"electron_barrier_eV": 0.23, "hole_barrier_eV": 3.07, "work_of_separation_J_per_m2": 2.99, "shortest_distance_across_A": 2.55, "interface_dipole_eV": -0.86}, "standard_errors": {"electron_barrier_eV": 0.2, "hole_barrier_eV": 0.2, "interface_dipole_eV": 0.2}, "definitions": {"electron_barrier_eV": "The substrate's conduction edge less the Fermi level.", "hole_barrier_eV": "The Fermi level less the substrate's valence edge.", "work_of_separation_J_per_m2": "The energy to part the interface into two relaxed slabs, with the film still strained.", "shortest_distance_across_A": "The shortest distance between an atom of the substrate and one of the film.", "interface_dipole_eV": "How far joining raises the film's levels against the substrate's, from where a common vacuum level puts them.", "standard_errors": "Rough allowances for tied endings, a field in a slab, charge in r²SCAN's bands or a semimetal's gap on the k-mesh. They aren't statistical, and leave out the method's own error."}, "search": ["the learned potential PET-MAD, with D3's dispersion, relaxed 32 placings of 4 pairs of endings, and has a work of separation of 3.00 J/m² for this one", "BaSrTi₂O₆ ends, before relaxing and in one cell of its face, in Ti₂O₄, BaSrO₂ at 2.0 Å", "ThRh₃ ends, before relaxing and in one cell of its face, in ThRh, Rh₂ at 2.0 Å", "BaSrTi₂O₆'s indices are on its ordered cell's axes, and its (110) is the (100) face of its parent perovskite"], "other_endings": ["in the same DFT with ThRh₃ ending in Rh₂, ThRh at 2.0 Å, which ranks 0.48 J/m² behind: electron barrier 0.70 eV, hole barrier 2.60 eV, dipole +0.17 eV and work of separation 2.50 J/m², with a bare work function of 4.88 eV for ThRh₃ and Rh–O nearest across (its joined cell's furthest atom, of O, moved 0.09 Å)", "in the same DFT with BaSrTi₂O₆ ending in BaSrO₂, Ti₂O₄ at 2.0 Å, which ranks 1.31 J/m² behind: electron barrier 0.15 eV, hole barrier 3.16 eV, dipole +2.36 eV and work of separation 1.68 J/m², with a bare ionisation energy of 4.18 eV for BaSrTi₂O₆ and Th–O nearest across (its joined cell's furthest atom, of Rh, moved 0.30 Å; less sure, for charge in r²SCAN's own bands)"], "bonding": "shortest distance across 2.55 Å (Th–O, the film's atom first); contacts within 1.17 times their covalent radii and 0.7 Å of both atoms' shortest: Th–O 25.6 per nm² at 2.55–2.97 Å, Rh–Ti 6.4 per nm² at 2.65 Å", "structure": {"cell_A": [[5.592, 0.0, 0.0], [-0.029, 5.591, 0.0], [0.0, 0.0, 44.8]], "symbols": "Ba Sr O O O Ti Ti O O O Ba Sr O O O Ti Ti O O O Ba Sr O O O Ti Ti O O O Ba Sr O O O Ti Ti O O O Ba Sr O O O Ti Ti O O O Rh Rh Th Rh Rh Rh Th Rh Rh Rh Th Rh Rh Rh Th Rh Rh Rh Th Rh Rh Rh Th Rh", "substrate_atoms": 50, "positions_from_the_learned_potential_A": [[2.77, 2.82, 7.19], [0.0, 0.01, 7.48], [2.72, 0.03, 7.2], [5.54, 2.87, 7.2], [1.34, 4.23, 9.14], [2.79, 0.01, 9.1], [-0.01, 2.8, 9.1], [4.12, 4.24, 9.12], [1.35, 1.45, 9.13], [4.15, 1.43, 9.11], [5.57, 0.02, 11.15], [2.78, 2.81, 11.15], [5.51, 2.84, 11.13], [2.75, 0.06, 11.13], [4.13, 1.45, 13.08], [-0.01, 2.79, 13.08], [2.77, 5.59, 13.08], [1.33, 1.46, 13.08], [4.11, 4.25, 13.08], [1.32, 4.25, 13.09], [2.76, 2.82, 15.06], [5.58, 0.01, 15.06], [2.74, 0.05, 15.06], [5.53, 2.85, 15.06], [1.32, 4.25, 17.02], [2.77, 5.59, 17.03], [-0.01, 2.79, 17.03], [4.11, 4.25, 17.03], [1.33, 1.46, 17.03], [4.13, 1.45, 17.03], [5.57, 0.02, 19.0], [2.77, 2.8, 19.0], [5.52, 2.84, 19.0], [2.75, 0.06, 19.0], [4.16, 1.42, 20.98], [5.55, 2.82, 20.94], [2.77, 0.02, 20.94], [1.35, 1.45, 20.98], [4.11, 4.23, 20.98], [1.32, 4.25, 20.99], [2.74, 2.83, 22.88], [5.55, 0.04, 22.83], [2.76, 0.04, 22.96], [5.54, 2.83, 22.96], [1.56, 4.01, 25.05], [2.74, 0.04, 24.93], [5.53, 2.84, 24.94], [4.38, 4.47, 24.96], [1.12, 1.19, 24.96], [3.93, 1.65, 25.05], [4.14, 1.43, 37.61], [1.35, 1.44, 37.61], [2.74, 2.84, 35.61], [2.75, 0.04, 35.6], [4.14, 1.44, 33.51], [1.35, 1.44, 33.51], [2.74, 2.84, 31.4], [2.75, 0.04, 31.42], [4.15, 1.43, 29.3], [1.35, 1.44, 29.3], [2.74, 2.84, 26.95], [2.75, 0.04, 27.55], [1.33, 4.23, 37.61], [4.13, 4.23, 37.61], [5.55, 0.04, 35.61], [5.53, 2.84, 35.6], [1.33, 4.23, 33.51], [4.13, 4.23, 33.51], [5.55, 0.04, 31.4], [5.53, 2.84, 31.42], [1.32, 4.24, 29.3], [4.13, 4.23, 29.3], [5.55, 0.04, 26.88], [5.53, 2.83, 27.55]], "relaxed_positions_A": [[2.77, 2.82, 7.19], [0.0, 0.01, 7.48], [2.72, 0.03, 7.2], [5.54, 2.87, 7.2], [1.34, 4.23, 9.14], [2.79, 0.01, 9.1], [-0.01, 2.8, 9.1], [4.12, 4.24, 9.12], [1.35, 1.45, 9.13], [4.15, 1.43, 9.11], [5.57, 0.02, 11.15], [2.78, 2.81, 11.15], [5.51, 2.84, 11.13], [2.75, 0.06, 11.13], [4.13, 1.45, 13.08], [-0.01, 2.79, 13.08], [2.77, 5.59, 13.08], [1.33, 1.46, 13.08], [4.11, 4.25, 13.08], [1.32, 4.25, 13.09], [2.76, 2.82, 15.06], [5.58, 0.01, 15.06], [2.74, 0.05, 15.06], [5.53, 2.85, 15.06], [1.32, 4.25, 17.02], [2.77, 5.59, 17.03], [-0.01, 2.79, 17.03], [4.11, 4.25, 17.03], [1.33, 1.46, 17.03], [4.13, 1.45, 17.03], [5.57, 0.02, 19.0], [2.77, 2.8, 19.0], [5.52, 2.84, 19.0], [2.75, 0.06, 19.0], [4.15, 1.43, 20.98], [5.56, 2.81, 20.96], [2.78, 0.01, 20.96], [1.35, 1.46, 20.97], [4.11, 4.23, 20.97], [1.32, 4.25, 20.99], [2.75, 2.83, 22.9], [5.56, 0.03, 22.84], [2.75, 0.04, 22.95], [5.53, 2.84, 22.95], [1.5, 4.07, 25.02], [2.76, 0.04, 24.95], [5.54, 2.83, 24.95], [4.32, 4.42, 24.95], [1.16, 1.25, 24.95], [3.98, 1.6, 25.02], [4.14, 1.44, 37.69], [1.35, 1.44, 37.69], [2.74, 2.84, 35.7], [2.75, 0.04, 35.68], [4.14, 1.44, 33.59], [1.35, 1.44, 33.59], [2.74, 2.84, 31.45], [2.75, 0.04, 31.51], [4.16, 1.43, 29.36], [1.35, 1.44, 29.35], [2.74, 2.84, 26.91], [2.76, 0.04, 27.6], [1.33, 4.23, 37.69], [4.13, 4.23, 37.69], [5.55, 0.04, 35.7], [5.54, 2.84, 35.68], [1.33, 4.23, 33.59], [4.13, 4.23, 33.59], [5.55, 0.04, 31.46], [5.54, 2.84, 31.51], [1.32, 4.25, 29.35], [4.13, 4.23, 29.35], [5.55, 0.04, 26.85], [5.54, 2.83, 27.6]], "largest_force_eV_per_A": 0.05}, "notes_on_the_results": {"warnings": ["The Fermi level has reached r²SCAN's own conduction band, whose carriers hold it back, so the barriers are less sure. The edges are read just behind the relaxed atoms."]}, "run_times": ["structure search with the learned potential PET-MAD and D3 (74 atoms): 199 s on 16 vCPUs (AMD EPYC).", "r²SCAN+rVV10 potentials and edges of a bulk crystal in our DFT code (10 atoms): 10 s on 16 vCPUs (AMD EPYC).", "HSE06 band edges of a bulk crystal in our DFT code (10 atoms): 11 s on 16 vCPUs (AMD EPYC).", "r²SCAN+rVV10 relaxation of a slab in our DFT code, 7 runs (24 to 74 atoms): 42 to 545 s each on 16 vCPUs (AMD EPYC, Intel Xeon).", "r²SCAN+rVV10 single point of a slab in our DFT code, 7 runs (24 to 74 atoms): 21 to 281 s each on 16 vCPUs (AMD EPYC, Intel Xeon)."]}